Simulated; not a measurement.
{"property": "segregation of a dopant, solute or vacancy to a planar fault", "host": "AlN", "host_structure": "wurtzite", "fault": "prismatic stacking fault on (1 1 -2 0), with a shift of 1/2[1 -1 0 1]", "guest": "In on a site of Al, neutral", "series": ["Guests on sites of Al at the prismatic stacking fault on (1 1 -2 0), with a shift of 1/2[1 -1 0 1] in wurtzite AlN"], "definition": "A segregation energy is that of the cell with the guest at a site, less that with it at the reference, 11.8 Å from the fault's middle. A negative one means that the fault binds the guest. The record is for this charge alone, which needn't be the stable one.", "method": "r²SCAN, with plane waves and PAW, in a fixed periodic cell of 240 sites, in which the faults lie 23 Å apart and the guest 10.0 Å from its images. The learned potential PET-MAD, which knows no charge, relaxed 24 starts, with the guest or its neighbours pushed off each site. r²SCAN relaxed every atom, from each ideal site, shaken and without symmetry. The plane waves faded out smoothly about a cutoff of 510 eV, with Gaussian smearing of 0.01 eV, and energies are taken to zero width. The k-mesh was 2×2×1, shifted off Γ. The DFT code's search for lower electronic states ran on each final structure, and included magnetic ones. HSE06 and PBEsol repeated the main sites as single points on r²SCAN's structures, at 480 and 480 eV. The structures were scaled by 1.002 for PBEsol, which brings the pure host to that functional's own volume. There is no spin–orbit coupling, and no vibration or temperature. Neighbours are listed out to 2.30 Å, or to 1.22 times the nearest one's distance if that is more.", "known_errors": "No segregation energy has been checked against a measurement. Wider or longer cells moved ten guests' energies by 0.003 eV (3%) on average, and at most by 0.019. A search with about three times the starts, and harder shakes, changed one of 32 cases drawn at random by over 0.01 eV: an interstitial H, by 0.08. None of those guests had a lone pair.", "segregation_energy_on_the_site_nearest_the_fault's_middle_eV": {"r2SCAN": -0.249, "HSE06": -0.213, "PBEsol": -0.231}, "agreement": "The methods agree on the sign. They span 0.036, or 16% of their mean size.", "sites": [{"height_ang": -0.9, "segregation_energy_eV": {"r2SCAN": -0.249, "HSE06": -0.213, "PBEsol": -0.231}, "r2SCAN": {"without_the_guest": {"neighbours_ang": "1 N at 1.863, 2 N at 1.898, 1 N at 1.947", "bader_charge_e": 2.49}, "neighbours_ang": "1 N at 2.052, 1 N at 2.089, 1 N at 2.126, 1 N at 2.245", "move_off_the_site_ang": 0.16, "bader_charge_e": 1.54, "gap_on_a_mesh_that_misses_the_band_edges_eV": 4.72}}, {"height_ang": -2.42, "segregation_energy_eV": {"r2SCAN": 0.252, "HSE06": 0.24, "PBEsol": 0.22}, "r2SCAN": {"without_the_guest": {"neighbours_ang": "1 N at 1.845, 1 N at 1.879, 2 N at 1.895", "bader_charge_e": 2.5}, "neighbours_ang": "1 N at 2.042, 1 N at 2.085, 2 N at 2.101", "move_off_the_site_ang": 0.03, "bader_charge_e": 1.57, "gap_on_a_mesh_that_misses_the_band_edges_eV": 4.98}}, {"height_ang": -3.98, "segregation_energy_eV": {"r2SCAN": -0.014}, "r2SCAN": {"without_the_guest": {"neighbours_ang": "3 N at 1.889, 1 N at 1.899", "bader_charge_e": 2.5}, "neighbours_ang": "2 N at 2.093, 1 N at 2.098, 1 N at 2.114", "move_off_the_site_ang": 0.0, "bader_charge_e": 1.56, "gap_on_a_mesh_that_misses_the_band_edges_eV": 5.07}}, {"height_ang": -5.53, "segregation_energy_eV": {"r2SCAN": 0.007}, "r2SCAN": {"without_the_guest": {"neighbours_ang": "3 N at 1.888, 1 N at 1.900", "bader_charge_e": 2.5}, "neighbours_ang": "3 N at 2.092, 1 N at 2.116", "move_off_the_site_ang": 0.01, "bader_charge_e": 1.56, "gap_on_a_mesh_that_misses_the_band_edges_eV": 5.14}}, {"height_ang": -10.19, "segregation_energy_eV": {"r2SCAN": -0.001}, "r2SCAN": {"without_the_guest": {"neighbours_ang": "3 N at 1.888, 1 N at 1.900", "bader_charge_e": 2.5}, "neighbours_ang": "3 N at 2.093, 1 N at 2.116", "move_off_the_site_ang": 0.0, "bader_charge_e": 1.56, "gap_on_a_mesh_that_misses_the_band_edges_eV": 5.21}}, {"height_ang": 11.75, "role": "the reference", "stands_at_eV": 0.0, "r2SCAN": {"without_the_guest": {"neighbours_ang": "3 N at 1.888, 1 N at 1.900", "bader_charge_e": 2.5}, "neighbours_ang": "3 N at 2.093, 1 N at 2.116", "move_off_the_site_ang": 0.0, "bader_charge_e": 1.56, "gap_on_a_mesh_that_misses_the_band_edges_eV": 5.22}}], "relaxation_volume_at_the_reference_from_the_cell's_pressure_r2SCAN_ang3": 9.0, "clean_fault_r2SCAN": {"energy_mJ_per_m2": 1136, "expansion_along_the_normal_ang": 0.19, "volume_for_each_site_ang3": 10.49}, "perfect_crystal_r2SCAN": {"space_group": "P6_3mc (186)", "unstrained_cell_to_which_the_indices_refer": {"a_ang": 3.107, "b_ang": 3.107, "c_ang": 4.979, "alpha": 90.0, "beta": 90.0, "gamma": 120.0}, "bulk_modulus_at_fixed_shape_and_sites_GPa": 211, "unstrained_gap_eV": 4.91}, "structures_r2SCAN": {"about": "The atoms are those nearest the guest, in Å from it, with z along the fault's normal.", "cell_ang": [[9.958, 0.0, 0.0], [0.0, 10.763, 0.0], [-2.489, 0.0, 23.493]], "at_a_height_of_-0.9_ang": ["In 0.000 0.000 0.000", "N 0.650 0.853 -1.750", "N 0.653 -0.193 1.976", "N -2.125 -0.057 -0.005", "N 0.617 -2.158 0.050", "Al -0.007 -1.990 1.817", "Al -0.018 2.577 -1.602", "N 3.037 -0.095 -0.015", "Al 2.517 0.782 -1.578", "Al -2.572 0.788 -1.568", "Al 2.523 -0.193 1.832", "Al -2.563 -0.167 1.819", "Al -0.026 -0.150 -3.159", "Al 2.486 -1.979 0.002", "Al -2.539 -1.942 -0.010", "Al -0.017 -2.875 -1.519", "N -1.914 -2.002 1.788", "N 0.573 3.354 -0.026", "Al -0.025 0.750 3.377"], "at_the_reference": ["In 0.000 0.000 0.000", "N 0.651 0.989 1.725", "N 0.651 0.989 -1.725", "N 0.651 -1.989 0.000", "N -2.116 0.000 0.000", "N 3.046 0.000 0.000", "Al 2.523 0.914 1.589", "Al 2.523 0.914 -1.589", "Al 2.523 -1.832 0.000", "Al -2.549 0.908 1.577", "Al -2.549 0.908 -1.577", "Al -2.548 -1.820 0.000", "Al -0.004 2.724 -1.590", "Al -0.004 2.724 1.590", "Al -0.004 -2.737 -1.572", "Al -0.004 -2.737 1.573", "Al -0.004 0.007 -3.161", "Al -0.005 0.007 3.161"]}, "run_times": ["r²SCAN relaxation of the perfect crystal, in the DFT code (4 atoms): 10 s on 8 vCPUs (AMD EPYC).", "a search of a boundary's structures on the learned potential PET-MAD (60 atoms): 63 s on 16 vCPUs (AMD EPYC).", "r²SCAN relaxation of a fault, with single points of it and of the perfect crystal, in the DFT code (60 atoms): 410 s on 16 vCPUs (AMD EPYC).", "a search of a guest's sites and forms on the learned potential PET-MAD (240 atoms): 106 s on 16 vCPUs (Intel Xeon).", "r²SCAN runs of the wide cell without a guest, in the DFT code, 2 runs (240 atoms): 17 to 88 s each on 16 vCPUs (AMD EPYC, Intel Xeon).", "r²SCAN relaxation and single point of a guest at one site, in the DFT code, 6 runs (240 atoms): 155 to 370 s each on 16 vCPUs (AMD EPYC, AMD EPYC 9R45, Intel Xeon).", "HSE06 single points on r²SCAN's structures, in the DFT code (240 atoms): 55 s on one H100.", "PBEsol search for the perfect crystal's volume, in the DFT code (4 atoms): 4 s on 8 vCPUs (AMD EPYC).", "PBEsol single points on r²SCAN's structures, in the DFT code, 3 runs (240 atoms): 61 to 132 s each on 16 vCPUs (AMD EPYC 9R45, Intel Xeon 6975P-C)."]}